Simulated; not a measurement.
{"formula": "AuNb2S4", "space_group": "P3m1", "property": "Bader charges", "method": {"name": "r²SCAN+rVV10, with Bader's analysis of the density", "program": "our DFT code", "known_error": "In our tests on over 100 crystals, our DFT code's and VASP's mean charges of an element differed by 0.01 e in the median, and by about 0.3 e at most, in perchlorates, where our DFT code's match a calculation with all the electrons."}, "notes": ["Sites are numbered by element in the order of the structure's list, and are given only where an element's atoms differ by 0.05 e or more.", "A Bader charge is not an oxidation state: in a salt it's usually smaller, and in an alloy it also counts how the atoms share the space.", "Our own script averages the atoms' charges, and gives any maximum of the density on a bond between two like atoms of a non-metal or metalloid to those atoms.", "Electrons between the atoms, as in an electride, count as an atom's unless the density has a maximum there.", "The values leave out spin–orbit coupling."], "structure": {"cell": {"a": 3.372, "c": 13.306}, "sites": [["Au", "1a", 0, 0, 0], ["Nb", "1a", 0, 0, 0.2578], ["Nb", "1b", "1/3", "2/3", 0.7106], ["S", "1a", 0, 0, 0.5978], ["S", "1a", 0, 0, 0.8266], ["S", "1b", "1/3", "2/3", 0.1409], ["S", "1b", "1/3", "2/3", 0.3716]], "relaxed_in": "r²SCAN+rVV10", "starting_structure": "a guess, made by putting other elements into another crystal's structure, and relaxing or resizing it with learned potentials"}, "values": {"mean_charges_e": {"Au": 0.23, "Nb": 1.63, "S": -0.88}, "charges_of_unlike_sites_e": {"S1": -0.87, "S2": -0.83, "S3": -0.94, "S4": -0.87}, "mean_basin_volumes_Å3": {"Au": 21.1, "Nb": 12.9, "S": 21.0}}, "ground_state": {"method": "r²SCAN+rVV10", "program": "our DFT code", "energy_above_hull_meV_per_atom": 90, "magnetic_order": "none"}, "run_times": {"this_property": ["Our DFT code, r²SCAN+rVV10 single point with Bader charges (7 atoms, 900 k-points, spin-polarised): 30 s on 16 vCPUs (AMD EPYC)."]}}